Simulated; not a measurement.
{"material": "Fm-3m Rb₂SnCl₆(100) on Fm-3m CdO(100)", "family": "junctions of semiconductors and insulators", "design": {"substrate": "CdO", "film": "Rb2SnCl6", "fit": 1}, "method": "One abrupt interface between two stoichiometric slabs in vacuum, at 0 K, with the film strained to the substrate. Indices are on the axes of each space group's standard setting. Each crystal was relaxed beforehand in r²SCAN+rVV10 in VASP. The learned potential PET-MAD ranked its faces and endings, and with D3 chose the arrangement, and but for magnetic metals and some other magnets set the film's thinning and inner displacements and each slab's far face, which DFT holds as they are. r²SCAN+rVV10 in our DFT code (PAW, 480 eV, dipole correction) relaxed up to 6 Å on each side of the interface, and the same atoms of each slab alone, for up to three pairs of endings. The values are those of the pair with the highest work of separation less the cost of its two cuts, which is the potential's less what the bare slabs gain in DFT. Band edges are those of the unstrained bulk crystals in HSE06, plus any spin–orbit shift from r²SCAN in VASP, lined up by the atoms' potentials in each slab's middle, and followed to the interface along any field there.", "check_against_measurements": {"summary": "The valence offsets were compared with published measurements on 103 pairs, whatever face was measured, and the conduction offsets on 40, many of them derived from measured gaps. They were 0.91 and 0.93 eV off (root mean square). Half of the valence offsets were within 0.38 eV, but 19 missed by over 1 eV, and the worst by 3.9 eV. Sorted afterwards, those with a face that is said to be made neutral by a partly filled plane, or with a warning of a field, did no better than predicting no change, and those with a gap of over 6 eV were about 1.2 eV off. The work and the dipole are unchecked. About a fifth of the library was added after this comparison: most of its magnets, ordered alloys and semimetals, every crystal of over 24 atoms, and those with Pr, Nd or a noble gas.", "properties": {"valence offset": {"bar": "missed, with a mean error in a change of 0.92 eV, against a bar of 0.35 and 1.76 for predicting no change", "least_change_taken_as_resolved": "0.95 eV"}, "conduction offset": {"bar": "missed, with a mean error in a change of 0.70 eV, against a bar of 0.35 and 1.42 for predicting no change", "least_change_taken_as_resolved": "0.95 eV"}}}, "known_limit": "Our DFT code often warns that a k-mesh, which is shifted off Γ, lacks the crystal's symmetry. For 107 bulk crystals with that warning, the HSE06 gaps were within 0.1 eV of VASP's. Its effect on the slabs is untested.", "warnings": ["Nothing tests how far the two crystals would react in time, or whether this interface could be grown. Other faces, endings or oxygen contents can give very different values."], "caution": "Some of these results are doubtful; see the notes after them.", "substrate": {"formula": "CdO", "space_group": "Fm-3m", "lattice_lengths_A": [4.706, 4.706, 4.706], "face": "(100)", "cells_in_the_ending": 1, "outer_planes_before_relaxing": "CdO, CdO at 2.4 Å", "on_the_relaxed_bare_face": "each element's outermost atom lies at a depth of 0.0 Å for O and 0.0 Å for Cd", "hse06_gap_eV": 0.88, "r2scan_rvv10_gap_without_spin_orbit_coupling_eV": 0.06, "spin_orbit_coupling_included": true, "bare_ionisation_energy_eV": 5.72, "bare_electron_affinity_eV": 4.84}, "film": {"formula": "Rb2SnCl6", "space_group": "Fm-3m", "lattice_lengths_A": [10.023, 10.023, 10.023], "face": "(100)", "cells_in_the_ending": 1, "outer_planes_before_relaxing": "RbCl, SnCl₄ at 2.5 Å (the cut goes through a plane of Rb₂Cl₂, and leaves it partly filled, with RbCl)", "on_the_relaxed_bare_face": "each element's outermost atom lies at a depth of 0.0 Å for Cl, 0.5 Å for Rb and 2.4 Å for Sn", "note": "The lattice lengths are the unstrained crystal's, and the bare levels the strained film's.", "hse06_gap_eV": 3.78, "r2scan_rvv10_gap_without_spin_orbit_coupling_eV": 2.93, "spin_orbit_coupling_included": true, "bare_ionisation_energy_eV": 6.92, "bare_electron_affinity_eV": 3.14}, "fit": "1 cell of Rb₂SnCl₆(100) on 5 of CdO(100), with [01-1] along [01-3], in 55.4 Å² and 136 atoms; the film is strained by +5.0% and +5.0% in the plane and −4.6% along its normal", "values": {"valence_offset_eV": -1.55, "conduction_offset_eV": 1.35, "work_of_separation_J_per_m2": 0.24, "shortest_distance_across_A": 2.91, "interface_dipole_eV": -0.35, "alignment": "straddling (type I), with the lower conduction edge in CdO and the higher valence edge in CdO"}, "standard_errors": {}, "definitions": {"valence_offset_eV": "The film's valence edge less the substrate's.", "conduction_offset_eV": "The film's conduction edge less the substrate's.", "work_of_separation_J_per_m2": "The energy to part the interface into two relaxed slabs, with the film still strained.", "shortest_distance_across_A": "The shortest distance between an atom of the substrate and one of the film.", "interface_dipole_eV": "How far joining raises the film's levels against the substrate's, from where a common vacuum level puts them."}, "search": ["the learned potential PET-MAD, with D3's dispersion, relaxed 32 placings, and has a work of separation of 0.22 J/m² for this one", "CdO ends, before relaxing and in one cell of its face, in CdO, CdO at 2.4 Å", "Rb₂SnCl₆ ends, before relaxing and in one cell of its face, in RbCl, SnCl₄ at 2.5 Å (the cut goes through a plane of Rb₂Cl₂, and leaves it partly filled, with RbCl)"], "other_endings": [], "bonding": "shortest distance across 2.91 Å (Rb–O, the film's atom first); contacts within 1.17 times their covalent radii and 0.7 Å of both atoms' shortest: Rb–O 1.8 per nm² at 2.91 Å", "structure": {"cell_A": [[3.327, 6.655, 0.0], [-6.655, 3.327, 0.0], [0.0, 0.0, 57.6]], "symbols": "Cd O Cd O Cd O Cd O Cd O Cd O Cd O Cd O Cd O Cd O Cd O Cd O Cd O Cd O Cd O Cd O Cd O Cd O Cd O Cd O Cd O Cd O Cd O Cd O Cd O Cd O Cd O Cd O Cd O Cd O Cd O Cd O Cd O Cd O Cd O Cd O Cd O Cd O Cd O Cd O Cd O Cd O Cd O Cd O Cd O Cd O Cd O Cd O Cd O Cd O Rb Cl Sn Cl Cl Cl Cl Cl Rb Rb Cl Sn Cl Cl Cl Cl Cl Rb Rb Cl Sn Cl Cl Cl Cl Cl Rb Rb Cl Sn Cl Cl Cl Cl Cl Rb", "substrate_atoms": 100, "positions_from_the_learned_potential_A": [[-1.66, 4.99, 7.28], [-3.33, 3.33, 7.27], [-3.33, 3.33, 9.6], [-1.67, 4.99, 9.62], [-1.66, 4.99, 11.95], [-3.33, 3.33, 11.95], [-3.33, 3.33, 14.3], [-1.66, 4.99, 14.3], [-1.66, 4.99, 16.65], [-3.33, 3.33, 16.65], [-3.33, 3.33, 19.0], [-1.66, 4.99, 19.0], [-1.66, 4.99, 21.36], [-3.33, 3.33, 21.36], [-3.33, 3.33, 23.71], [-1.66, 4.99, 23.71], [-1.66, 4.99, 26.08], [-3.31, 3.34, 26.05], [-3.34, 3.29, 28.39], [-1.66, 4.99, 28.52], [-1.66, 8.32, 7.28], [-3.33, 6.65, 7.27], [-3.33, 6.65, 9.6], [-1.67, 8.32, 9.62], [-1.66, 8.32, 11.95], [-3.33, 6.65, 11.95], [-3.33, 6.65, 14.3], [-1.66, 8.32, 14.3], [-1.66, 8.32, 16.65], [-3.33, 6.65, 16.65], [-3.33, 6.65, 19.0], [-1.66, 8.32, 19.0], [-1.66, 8.32, 21.36], [-3.33, 6.65, 21.36], [-3.33, 6.65, 23.71], [-1.66, 8.32, 23.71], [-1.66, 8.32, 26.03], [-3.33, 6.64, 26.04], [-3.34, 6.67, 28.37], [-1.7, 8.31, 28.32], [-4.99, 4.99, 7.28], [-3.33, 9.98, 7.27], [3.32, 6.65, 9.6], [-5.0, 4.99, 9.62], [-4.99, 4.99, 11.95], [0.0, 0.0, 11.95], [0.0, 0.0, 14.3], [-4.99, 4.99, 14.3], [-4.99, 4.99, 16.65], [0.0, 0.0, 16.65], [0.0, 0.0, 19.0], [-4.99, 4.99, 19.0], [-4.99, 4.99, 21.36], [0.0, 0.0, 21.36], [0.0, 0.0, 23.71], [-4.99, 4.99, 23.71], [-4.99, 4.98, 26.05], [0.0, 0.0, 26.03], [-6.65, 3.33, 28.37], [-4.96, 4.99, 28.39], [1.66, 4.99, 7.28], [-0.0, 3.33, 7.27], [-0.0, 3.33, 9.6], [1.66, 4.99, 9.62], [1.66, 4.99, 11.95], [-0.0, 3.33, 11.95], [-0.0, 3.33, 14.3], [1.66, 4.99, 14.3], [1.66, 4.99, 16.65], [-0.0, 3.33, 16.65], [-0.0, 3.33, 19.0], [1.66, 4.99, 19.0], [1.66, 4.99, 21.36], [-0.0, 3.33, 21.36], [-0.0, 3.33, 23.71], [1.66, 4.99, 23.71], [1.66, 5.0, 26.05], [0.0, 3.35, 26.03], [0.02, 3.31, 28.34], [1.64, 4.99, 28.39], [-1.66, 1.66, 7.28], [-0.0, 6.65, 7.27], [-0.0, 6.65, 9.6], [-1.67, 1.66, 9.62], [-1.66, 1.66, 11.95], [-0.0, 6.65, 11.95], [-0.0, 6.65, 14.3], [-1.66, 1.66, 14.3], [-1.66, 1.66, 16.65], [-0.0, 6.65, 16.65], [-0.0, 6.65, 19.0], [-1.66, 1.66, 19.0], [-1.66, 1.66, 21.36], [-0.0, 6.65, 21.36], [-0.0, 6.65, 23.71], [-1.66, 1.66, 23.71], [-1.66, 1.66, 26.03], [-0.01, 6.64, 26.06], [0.01, 6.68, 28.4], [-1.62, 1.68, 28.31], [-3.33, 9.87, 49.81], [-5.0, 6.52, 50.33], [-4.99, 6.53, 47.88], [0.91, 5.54, 47.85], [-4.22, 4.19, 47.85], [-0.66, 2.41, 47.84], [-2.66, 7.33, 47.87], [-4.97, 6.54, 45.45], [-1.66, 4.88, 45.49], [-3.32, 9.86, 45.37], [-0.0, 8.2, 45.46], [0.0, 8.2, 43.03], [-4.1, 3.89, 43.03], [0.78, 5.86, 43.03], [-2.34, 7.42, 43.02], [-0.98, 2.32, 43.03], [0.01, 8.2, 40.61], [-3.32, 9.86, 40.64], [-1.66, 4.87, 40.63], [-4.99, 6.54, 40.66], [-4.99, 6.54, 38.24], [0.89, 5.55, 38.24], [-4.21, 4.19, 38.24], [-0.67, 2.43, 38.24], [-2.64, 7.31, 38.25], [-4.98, 6.54, 35.81], [-1.67, 4.86, 35.91], [-3.33, 9.85, 35.78], [-0.04, 8.19, 35.87], [0.0, 8.2, 33.45], [-4.09, 3.87, 33.42], [0.78, 5.87, 33.44], [-2.32, 7.41, 33.38], [-1.0, 2.34, 33.49], [0.08, 8.22, 30.99], [-1.62, 4.85, 31.42]], "relaxed_positions_A": [[-1.66, 4.99, 7.28], [-3.33, 3.33, 7.27], [-3.33, 3.33, 9.6], [-1.67, 4.99, 9.62], [-1.66, 4.99, 11.95], [-3.33, 3.33, 11.95], [-3.33, 3.33, 14.3], [-1.66, 4.99, 14.3], [-1.66, 4.99, 16.65], [-3.33, 3.33, 16.65], [-3.33, 3.33, 19.0], [-1.66, 4.99, 19.0], [-1.66, 4.99, 21.36], [-3.33, 3.33, 21.36], [-3.33, 3.33, 23.71], [-1.66, 4.99, 23.71], [-1.66, 4.99, 26.08], [-3.31, 3.34, 26.05], [-3.34, 3.29, 28.39], [-1.66, 4.99, 28.52], [-1.66, 8.32, 7.28], [-3.33, 6.65, 7.27], [-3.33, 6.65, 9.6], [-1.67, 8.32, 9.62], [-1.66, 8.32, 11.95], [-3.33, 6.65, 11.95], [-3.33, 6.65, 14.3], [-1.66, 8.32, 14.3], [-1.66, 8.32, 16.65], [-3.33, 6.65, 16.65], [-3.33, 6.65, 19.0], [-1.66, 8.32, 19.0], [-1.66, 8.32, 21.36], [-3.33, 6.65, 21.36], [-3.33, 6.65, 23.71], [-1.66, 8.32, 23.71], [-1.66, 8.32, 26.03], [-3.33, 6.64, 26.04], [-3.34, 6.67, 28.37], [-1.7, 8.31, 28.32], [-4.99, 4.99, 7.28], [-3.33, 9.98, 7.27], [3.32, 6.65, 9.6], [-5.0, 4.99, 9.62], [-4.99, 4.99, 11.95], [0.0, 0.0, 11.95], [0.0, 0.0, 14.3], [-4.99, 4.99, 14.3], [-4.99, 4.99, 16.65], [0.0, 0.0, 16.65], [0.0, 0.0, 19.0], [-4.99, 4.99, 19.0], [-4.99, 4.99, 21.36], [0.0, 0.0, 21.36], [0.0, 0.0, 23.71], [-4.99, 4.99, 23.71], [-4.99, 4.98, 26.05], [0.0, 0.0, 26.03], [-6.65, 3.33, 28.37], [-4.96, 4.99, 28.39], [1.66, 4.99, 7.28], [-0.0, 3.33, 7.27], [-0.0, 3.33, 9.6], [1.66, 4.99, 9.62], [1.66, 4.99, 11.95], [0.0, 3.33, 11.95], [0.0, 3.33, 14.3], [1.66, 4.99, 14.3], [1.66, 4.99, 16.65], [0.0, 3.33, 16.65], [0.0, 3.33, 19.0], [1.66, 4.99, 19.0], [1.66, 4.99, 21.36], [0.0, 3.33, 21.36], [0.0, 3.33, 23.71], [1.66, 4.99, 23.71], [1.66, 5.0, 26.05], [0.0, 3.35, 26.03], [0.02, 3.31, 28.34], [1.64, 4.99, 28.39], [-1.66, 1.66, 7.28], [-0.0, 6.65, 7.27], [-0.0, 6.65, 9.6], [-1.67, 1.66, 9.62], [-1.66, 1.66, 11.95], [0.0, 6.65, 11.95], [0.0, 6.65, 14.3], [-1.66, 1.66, 14.3], [-1.66, 1.66, 16.65], [0.0, 6.65, 16.65], [0.0, 6.65, 19.0], [-1.66, 1.66, 19.0], [-1.66, 1.66, 21.36], [0.0, 6.65, 21.36], [0.0, 6.65, 23.71], [-1.66, 1.66, 23.71], [-1.66, 1.66, 26.03], [-0.01, 6.64, 26.06], [0.01, 6.68, 28.4], [-1.62, 1.68, 28.31], [-3.33, 9.87, 49.81], [-5.0, 6.52, 50.33], [-4.99, 6.53, 47.88], [0.91, 5.54, 47.85], [-4.22, 4.19, 47.85], [-0.66, 2.41, 47.84], [-2.66, 7.33, 47.87], [-4.97, 6.54, 45.45], [-1.66, 4.88, 45.49], [-3.32, 9.86, 45.37], [-0.0, 8.2, 45.46], [0.0, 8.2, 43.03], [-4.1, 3.89, 43.03], [0.78, 5.86, 43.03], [-2.34, 7.42, 43.02], [-0.98, 2.32, 43.03], [0.01, 8.2, 40.61], [-3.32, 9.86, 40.64], [-1.66, 4.87, 40.63], [-4.99, 6.54, 40.66], [-4.99, 6.54, 38.24], [0.89, 5.55, 38.24], [-4.21, 4.19, 38.24], [-0.67, 2.43, 38.24], [-2.64, 7.31, 38.25], [-4.98, 6.54, 35.81], [-1.67, 4.86, 35.91], [-3.33, 9.85, 35.78], [-0.04, 8.19, 35.87], [0.0, 8.2, 33.45], [-4.09, 3.87, 33.42], [0.78, 5.87, 33.44], [-2.32, 7.41, 33.38], [-1.0, 2.34, 33.49], [0.08, 8.22, 30.99], [-1.62, 4.85, 31.42]], "largest_force_eV_per_A": 0.069}, "notes_on_the_results": {"warnings": ["r²SCAN all but closes CdO's gap, so its edges are less sure.", "Rb₂SnCl₆'s bare levels, and so the dipole, are those of its partly filled plane, and may be far from a real surface's. So may the line-up, where the crystals hardly bond."]}, "run_times": ["structure search with the learned potential PET-MAD and D3 (136 atoms): 192 s on 16 vCPUs (AMD EPYC).", "r²SCAN+rVV10 potentials and edges of a bulk crystal in our DFT code, 2 runs (2 to 9 atoms): 6 to 10 s each on 16 vCPUs (AMD EPYC).", "HSE06 band edges of a bulk crystal in our DFT code, 2 runs (2 to 9 atoms): 5 to 7 s each on 16 vCPUs (AMD EPYC).", "r²SCAN+rVV10 relaxation of a slab in our DFT code, 3 runs (36 to 136 atoms): 22 to 82 s each on 16 vCPUs (AMD EPYC).", "r²SCAN+rVV10 single point of a slab in our DFT code, 3 runs (36 to 136 atoms): 38 to 215 s each on 16 vCPUs (AMD EPYC, Intel Xeon)."]}